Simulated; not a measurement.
{"series": "The (100) films of RuAl (CsCl type) with both faces ending in Al, with Cl on the upper face", "what_changes": "the thickness", "about": "These values are gathered from the members' own records, and the series may have further members that aren't given here. A pair of members is compared in the methods that have both. The methods disagree on it if two put it in opposite orders, each by more than any stated margin, and it's otherwise too close to tell if one is within that margin. Signs are counted likewise. A percentage is null where the mean size is within the margin. Agreement between methods doesn't show that they're right.", "quantities": [{"quantity": "the ballistic conductance per area along [010], in 1/(fΩ m²)", "methods_and_checks": ["Plane-wave DFT in VASP, for perfect, free-standing cuts through the crystal, relaxed in r²SCAN, and scaled to each other method's lattice. The cover has one atom in every 2 repeats of the bare film, or 5.6 per nm². It's perfectly ordered, so it changes the bands but scatters nothing. Its atoms lie 4.2 Å apart, in rows that are 4.2 Å apart and run at 45° to [010] and 0° to [011]. Sizes are nominal. The ballistic conductance counts the open channels at 300 K, and isn't a resistivity. It hasn't been checked against measurements."], "members": [{"member": "0.75 nm, of Al6Ru4Cl", "r²SCAN": 0.576, "PBEsol": 0.58, "RPBE": 0.563}, {"member": "1.04 nm, of Al8Ru6Cl", "r²SCAN": 0.745, "PBEsol": 0.78, "RPBE": 0.747}], "agreement": {"margin": 0.04, "all methods": {"on_each_member's_sign": {"agree": 2, "disagree": 0}, "on_each_pair's_order": {"agree": 1, "disagree": 0}}, "PBEsol against r²SCAN": {"on_each_member's_sign": {"agree": 2, "disagree": 0}, "on_each_pair's_order": {"agree": 1, "disagree": 0}, "mean_difference": 0.0195, "mean_absolute_difference_as_percent_of_the_mean_size": 3.0, "mean_absolute_difference_in_changes_between_members_as_percent_of_their_mean_size": 18.3}, "RPBE against r²SCAN": {"on_each_member's_sign": {"agree": 2, "disagree": 0}, "on_each_pair's_order": {"agree": 1, "disagree": 0}, "mean_difference": -0.0055, "mean_absolute_difference_as_percent_of_the_mean_size": 1.1, "mean_absolute_difference_in_changes_between_members_as_percent_of_their_mean_size": 8.9}}}, {"quantity": "the ballistic conductance per area along [011], in 1/(fΩ m²)", "methods_and_checks": ["Plane-wave DFT in VASP, for perfect, free-standing cuts through the crystal, relaxed in r²SCAN, and scaled to each other method's lattice. The cover has one atom in every 2 repeats of the bare film, or 5.6 per nm². It's perfectly ordered, so it changes the bands but scatters nothing. Its atoms lie 4.2 Å apart, in rows that are 4.2 Å apart and run at 45° to [010] and 0° to [011]. Sizes are nominal. The ballistic conductance counts the open channels at 300 K, and isn't a resistivity. It hasn't been checked against measurements."], "members": [{"member": "0.75 nm, of Al6Ru4Cl", "r²SCAN": 0.599, "PBEsol": 0.598, "RPBE": 0.58}, {"member": "1.04 nm, of Al8Ru6Cl", "r²SCAN": 0.765, "PBEsol": 0.791, "RPBE": 0.756}], "agreement": {"margin": 0.04, "all methods": {"on_each_member's_sign": {"agree": 2, "disagree": 0}, "on_each_pair's_order": {"agree": 1, "disagree": 0}}, "PBEsol against r²SCAN": {"on_each_member's_sign": {"agree": 2, "disagree": 0}, "on_each_pair's_order": {"agree": 1, "disagree": 0}, "mean_difference": 0.0125, "mean_absolute_difference_as_percent_of_the_mean_size": 2.0, "mean_absolute_difference_in_changes_between_members_as_percent_of_their_mean_size": 16.3}, "RPBE against r²SCAN": {"on_each_member's_sign": {"agree": 2, "disagree": 0}, "on_each_pair's_order": {"agree": 1, "disagree": 0}, "mean_difference": -0.014, "mean_absolute_difference_as_percent_of_the_mean_size": 2.1, "mean_absolute_difference_in_changes_between_members_as_percent_of_their_mean_size": 6.0}}}, {"quantity": "the adsorption energy over half a molecule, in eV", "methods_and_checks": ["Plane-wave DFT in VASP, for perfect, free-standing cuts through the crystal, relaxed in r²SCAN, and scaled to each other method's lattice. The cover has one atom in every 2 repeats of the bare film, or 5.6 per nm². It's perfectly ordered, so it changes the bands but scatters nothing. Its atoms lie 4.2 Å apart, in rows that are 4.2 Å apart and run at 45° to [010] and 0° to [011]. Sizes are nominal. The ballistic conductance counts the open channels at 300 K, and isn't a resistivity. It hasn't been checked against measurements."], "members": [{"member": "0.75 nm, of Al6Ru4Cl", "r²SCAN": -2.62, "PBEsol": -2.46, "RPBE": -2.33}, {"member": "1.04 nm, of Al8Ru6Cl", "r²SCAN": -2.53, "PBEsol": -2.45, "RPBE": -2.22}], "agreement": {"margin": 0.03, "all methods": {"on_each_member's_sign": {"agree": 2, "disagree": 0}, "on_each_pair's_order": {"agree": 0, "disagree": 0, "too_close_to_tell": 1}}, "PBEsol against r²SCAN": {"on_each_member's_sign": {"agree": 2, "disagree": 0}, "on_each_pair's_order": {"agree": 0, "disagree": 0, "too_close_to_tell": 1}, "mean_difference": 0.12, "mean_absolute_difference_as_percent_of_the_mean_size": 4.7, "mean_absolute_difference_in_changes_between_members_as_percent_of_their_mean_size": 88.9}, "RPBE against r²SCAN": {"on_each_member's_sign": {"agree": 2, "disagree": 0}, "on_each_pair's_order": {"agree": 1, "disagree": 0}, "mean_difference": 0.3, "mean_absolute_difference_as_percent_of_the_mean_size": 11.7, "mean_absolute_difference_in_changes_between_members_as_percent_of_their_mean_size": 22.2}}}]}